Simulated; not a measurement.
{"series": "Ordered monolayers: R = phenyl; bare Rh(111); 4.60 molecules per nm²", "what_changes": "the head", "about": "These values are gathered from the members' own records, and the series may have further members that aren't given here. A pair of members is compared in the methods that have both. The methods disagree on it if two put it in opposite orders, each by more than any stated margin, and it's otherwise too close to tell if one is within that margin. Signs are counted likewise. A percentage is null where the mean size is within the margin. Agreement between methods doesn't show that they're right.", "quantities": [{"quantity": "the energy of the equation, per molecule, in eV", "members": [{"member": "R–COOH → RCOO* + ½ H₂", "note": "This layer is overcrowded: in rev-vdW-DF2 that of 3.22 per nm², at -1.75 eV a molecule, is lower even per area.", "rev-vdW-DF2": -1.18, "r²SCAN+rVV10": -1.4, "optB88-vdW": -1.4, "BEEF-vdW": -0.73}, {"member": "R–C≡CH → RCC* + ½ H₂", "rev-vdW-DF2": -2.24, "r²SCAN+rVV10": -2.51, "optB88-vdW": -2.19, "BEEF-vdW": -1.48}, {"member": "R–NH₂ → RNH₂*", "note": "Not every molecule has a bond to the face, going by distances. A ring has leant over, and binds the metal through its own carbons, so its values are unlike an upright layer's, which in BEEF-vdW is often the lower.", "rev-vdW-DF2": -1.57, "r²SCAN+rVV10": -1.79, "optB88-vdW": -1.55, "BEEF-vdW": -0.83}, {"member": "R–OH → RO* + ½ H₂", "note": "This layer is overcrowded: in rev-vdW-DF2 that of 4.02 per nm², at -1.21 eV a molecule, is lower even per area. Not every molecule has a bond to the face, going by distances. A ring has leant over, and binds the metal through its own carbons, so its values are unlike an upright layer's, which in BEEF-vdW is often the lower. A run with spin in rev-vdW-DF2, on the relaxations' k-points, kept 0.7 μB a cell, which the values leave out.", "rev-vdW-DF2": -0.75, "r²SCAN+rVV10": -0.87, "optB88-vdW": -0.81, "BEEF-vdW": -0.21}, {"member": "R–PO(OH)₂ → RPO₃* + H₂", "rev-vdW-DF2": -1.13, "r²SCAN+rVV10": -1.39, "optB88-vdW": -1.37, "BEEF-vdW": -0.42}, {"member": "R–PO(OH)₂ → RPO₃H* + ½ H₂", "rev-vdW-DF2": -1.75, "r²SCAN+rVV10": -2.11, "optB88-vdW": -2.0, "BEEF-vdW": -1.04}, {"member": "R–SH → RS* + ½ H₂", "rev-vdW-DF2": -2.05, "r²SCAN+rVV10": -2.31, "optB88-vdW": -2.08, "BEEF-vdW": -1.5}, {"member": "R–SO₃H → RSO₃* + ½ H₂", "rev-vdW-DF2": -1.43, "r²SCAN+rVV10": -1.83, "optB88-vdW": -1.67, "BEEF-vdW": -0.82}], "agreement": {"margin": 0.1, "r²SCAN+rVV10 against rev-vdW-DF2": {"on_each_member's_sign": {"agree": 8, "disagree": 0}, "on_each_pair's_order": {"agree": 26, "disagree": 0, "too_close_to_tell": 2}, "mean_difference": -0.264, "mean_absolute_difference_as_percent_of_the_mean_size": 17.4, "mean_absolute_difference_in_changes_between_members_as_percent_of_their_mean_size": 16.6}, "optB88-vdW against rev-vdW-DF2": {"on_each_member's_sign": {"agree": 8, "disagree": 0}, "on_each_pair's_order": {"agree": 25, "disagree": 1, "too_close_to_tell": 2}, "mean_difference": -0.121, "mean_absolute_difference_as_percent_of_the_mean_size": 9.2, "mean_absolute_difference_in_changes_between_members_as_percent_of_their_mean_size": 24.8}, "BEEF-vdW against rev-vdW-DF2": {"on_each_member's_sign": {"agree": 8, "disagree": 0}, "on_each_pair's_order": {"agree": 23, "disagree": 0, "too_close_to_tell": 5}, "mean_difference": 0.634, "mean_absolute_difference_as_percent_of_the_mean_size": 41.9, "mean_absolute_difference_in_changes_between_members_as_percent_of_their_mean_size": 22.2}}}, {"quantity": "the change of work function, in eV"}]}